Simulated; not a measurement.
{"material": "P6₃/mmc Ti(10-11) on F-43m TiCoSb(110)", "family": "metals on semiconductors and insulators", "design": {"substrate": "TiCoSb", "film": "Ti", "fit": 1}, "method": "One abrupt interface between two stoichiometric slabs in vacuum, at 0 K, with the film strained to the substrate. Indices are on the axes of each space group's standard setting. Each crystal was relaxed beforehand in r²SCAN+rVV10 in VASP. The learned potential PET-MAD ranked its faces and endings, and with D3 chose the arrangement, and but for magnetic metals and some other magnets set the film's thinning and inner displacements and each slab's far face, which DFT holds as they are. r²SCAN+rVV10 in our DFT code (PAW, 480 eV, dipole correction) relaxed up to 6 Å on each side of the interface, and the same atoms of each slab alone, for up to three pairs of endings. The values are those of the pair with the highest work of separation less the cost of its two cuts, which is the potential's less what the bare slabs gain in DFT. Band edges are those of the unstrained bulk crystals in HSE06, plus any spin–orbit shift from r²SCAN in VASP, lined up by the atoms' potentials in each slab's middle, and followed to the interface along any field there.", "check_against_measurements": {"summary": "The barriers were compared with published measurements on 249 pairs, whatever face was measured and with a pair's two barriers related by its measured gap, and were 0.45 eV off for electrons and 0.53 for holes (root mean square), with the largest misses on wide gaps. Their differences between two substrates under one metal beat predicting none, though for electrons only narrowly without the gaps of over 5 eV, but those between two metals on one substrate didn't: they were 0.44 eV off against 0.38, though 70% of those measured at 0.2 eV or more had the right sign. The works were compared with those of 62 pairs, mostly from liquid drops on ceramics or glass and then raised by 28% (the median by which the solid metals' calculated surface energies exceed their liquids' measured surface tensions), and were 0.76 J/m² too high on average, most of all on nitrides, SiC and diamond, and their differences were worse than predicting none (1.04 against 0.54 J/m²). The dipole is unchecked. Where two metals' barriers were calculated to differ by 0.65 eV or more, the measured difference was typically a third of that, so a ranking of metals is the calculation's, and may not hold in real contacts. The 25 electron barriers that were calculated at 0.6 eV or less, with 1.5 eV or more for holes, were 0.5 eV too low on average. About a fifth of the library was added after this comparison: most of its magnets, ordered alloys and semimetals, every crystal of over 24 atoms, and those with Pr, Nd or a noble gas. Eleven electron barriers with those metals, seven of them Cr's, were then 0.77 eV off, or 0.43 without Cr on BN, which was 2.2 eV too low. Three more were stopped unfinished.", "properties": {"electron barrier": {"bar": "missed, with an error in a change of substrate of 0.63 eV, against a bar of 0.40 and 1.31 for predicting no change", "least_change_taken_as_resolved": "0.65 eV"}, "hole barrier": {"bar": "missed, with an error in a change of substrate of 0.80 eV, against a bar of 0.40 and 1.71 for predicting no change", "least_change_taken_as_resolved": "0.8 eV"}}, "failed": {"a barrier's change between two metals on one substrate": "an error of 0.44 eV, against a bar of 0.40 and 0.38 for predicting no change", "work of separation": "an error in a change of 1.04 J/m², against a bar of 0.45 and 0.54 for predicting no change"}}, "known_limit": "Against measurements of liquid metals on crystals with a gap, this method's works of separation did worse than predicting no change. They are those of ideal, clean faces, and can be many times the measured ones, above all on diamond, SiC and nitrides. Our DFT code often warns that a k-mesh, which is shifted off Γ, lacks the crystal's symmetry. For 107 bulk crystals with that warning, the HSE06 gaps were within 0.1 eV of VASP's. Its effect on the slabs is untested.", "warnings": ["Nothing tests how far the two crystals would react in time, or whether this interface could be grown. Other faces, endings or oxygen contents can give very different values."], "caution": "Some of these results are doubtful; see the notes after them.", "substrate": {"formula": "TiCoSb", "space_group": "F-43m", "lattice_lengths_A": [5.84, 5.84, 5.84], "face": "(110)", "cells_in_the_ending": 1, "outer_planes_before_relaxing": "TiCoSb, TiCoSb at 2.1 Å", "on_the_relaxed_bare_face": "each element's outermost atom lies at a depth of 0.0 Å for Sb, 0.4 Å for Ti and 0.4 Å for Co", "hse06_gap_eV": 1.4, "r2scan_rvv10_gap_without_spin_orbit_coupling_eV": 1.21, "spin_orbit_coupling_included": true, "bare_ionisation_energy_eV": 4.84, "bare_electron_affinity_eV": 3.44}, "film": {"formula": "Ti", "space_group": "P6_3/mmc", "lattice_lengths_A": [2.93, 2.93, 4.638], "face": "(10-11)", "cells_in_the_ending": 1, "outer_planes_before_relaxing": "Ti, Ti at 0.4 Å, Ti at 2.2 Å, Ti at 2.6 Å", "note": "The lattice lengths are the unstrained crystal's, and the bare levels the strained film's.", "bare_work_function_eV": 3.91}, "fit": "6 cells of Ti(10-11) on 4 of TiCoSb(110), with [1-10-1] along [1-1-2], in 96.4 Å² and 204 atoms; the film is strained by +4.2% and −0.4% in the plane and −2.2% along its normal", "values": {"electron_barrier_eV": 0.43, "hole_barrier_eV": 0.97, "work_of_separation_J_per_m2": 3.52, "shortest_distance_across_A": 2.31, "interface_dipole_eV": 0.04}, "standard_errors": {}, "definitions": {"electron_barrier_eV": "The substrate's conduction edge less the Fermi level.", "hole_barrier_eV": "The Fermi level less the substrate's valence edge.", "work_of_separation_J_per_m2": "The energy to part the interface into two relaxed slabs, with the film still strained.", "shortest_distance_across_A": "The shortest distance between an atom of the substrate and one of the film.", "interface_dipole_eV": "How far joining raises the film's levels against the substrate's, from where a common vacuum level puts them."}, "search": ["the learned potential PET-MAD, with D3's dispersion, relaxed 32 placings, and has a work of separation of 3.77 J/m² for this one", "TiCoSb ends, before relaxing and in one cell of its face, in TiCoSb, TiCoSb at 2.1 Å", "Ti ends, before relaxing and in one cell of its face, in Ti, Ti at 0.4 Å, Ti at 2.2 Å, Ti at 2.6 Å"], "other_endings": [], "bonding": "shortest distance across 2.31 Å (Ti–Co, the film's atom first); contacts within 1.17 times their covalent radii and 0.7 Å of both atoms' shortest: Ti–Co 7.3 per nm² at 2.31–3.02 Å, Ti–Ti 12.4 per nm² at 2.66–3.43 Å, Ti–Sb 11.4 per nm² at 2.74–3.19 Å", "structure": {"cell_A": [[4.129, 5.84, 0.0], [-12.387, 5.84, 0.0], [0.0, 0.0, 48.0]], "symbols": "Ti Co Sb Ti Co Sb Ti Co Sb Ti Co Sb Ti Co Sb Ti Co Sb Ti Co Sb Ti Co Sb Ti Co Sb Ti Co Sb Ti Co Sb Ti Co Sb Ti Co Sb Ti Co Sb Ti Co Sb Ti Co Sb Ti Co Sb Ti Co Sb Ti Co Sb Ti Co Sb Ti Co Sb Ti Co Sb Ti Co Sb Ti Co Sb Ti Co Sb Ti Co Sb Ti Co Sb Ti Co Sb Ti Co Sb Ti Co Sb Ti Co Sb Ti Co Sb Ti Co Sb Ti Co Sb Ti Co Sb Ti Co Sb Ti Co Sb Ti Co Sb Ti Co Sb Ti Co Sb Ti Co Sb Ti Co Sb Ti Co Sb Ti Co Sb Ti Ti Ti Ti Ti Ti Ti Ti Ti Ti Ti Ti Ti Ti Ti Ti Ti Ti Ti Ti Ti Ti Ti Ti Ti Ti Ti Ti Ti Ti Ti Ti Ti Ti Ti Ti Ti Ti Ti Ti Ti Ti Ti Ti Ti Ti Ti Ti Ti Ti Ti Ti Ti Ti Ti Ti Ti Ti Ti Ti Ti Ti Ti Ti Ti Ti Ti Ti Ti Ti Ti Ti", "substrate_atoms": 132, "positions_from_the_learned_potential_A": [[-8.26, 5.75, 7.32], [-6.2, 10.14, 7.35], [-8.26, 8.65, 7.01], [-6.19, 8.76, 9.17], [-8.26, 7.25, 9.23], [-6.2, 5.84, 9.28], [-8.26, 5.83, 11.31], [-6.2, 10.21, 11.32], [-8.26, 8.75, 11.27], [-6.19, 8.76, 13.35], [-8.26, 7.3, 13.35], [-6.19, 5.84, 13.35], [-8.26, 5.84, 15.41], [-6.19, 10.22, 15.41], [-8.26, 8.76, 15.41], [-6.19, 8.76, 17.48], [-8.26, 7.3, 17.48], [-6.19, 5.84, 17.48], [-8.26, 5.84, 19.54], [-6.19, 10.22, 19.54], [-8.26, 8.76, 19.54], [-6.19, 8.76, 21.61], [-8.26, 7.3, 21.61], [-6.19, 5.84, 21.61], [-8.25, 5.84, 23.66], [-6.19, 10.21, 23.66], [-8.25, 8.76, 23.66], [-6.19, 8.73, 25.77], [-8.26, 7.28, 25.7], [-6.21, 5.78, 25.75], [-8.27, 5.72, 27.78], [-6.22, 10.25, 27.94], [-8.39, 8.68, 27.77], [-4.13, 5.75, 7.32], [-6.2, 4.3, 7.35], [-4.13, 8.65, 7.01], [-6.19, 2.92, 9.17], [-4.13, 7.25, 9.23], [-2.07, 5.84, 9.28], [-4.13, 5.83, 11.31], [-6.2, 4.37, 11.32], [-4.13, 8.75, 11.27], [-6.19, 2.92, 13.35], [-4.13, 7.3, 13.35], [-2.06, 5.84, 13.35], [-4.13, 5.84, 15.41], [-6.19, 4.38, 15.41], [-4.13, 8.76, 15.41], [-6.19, 2.92, 17.48], [-4.13, 7.3, 17.48], [-2.06, 5.84, 17.48], [-4.13, 5.84, 19.54], [-6.19, 4.38, 19.54], [-4.13, 8.76, 19.54], [-6.19, 2.92, 21.61], [-4.13, 7.3, 21.61], [-2.06, 5.84, 21.61], [-4.15, 5.84, 23.66], [-6.21, 4.37, 23.66], [-4.14, 8.76, 23.67], [-2.08, 8.7, 25.75], [-4.17, 7.29, 25.72], [-2.1, 5.83, 25.66], [-4.13, 5.7, 27.75], [-6.1, 4.21, 27.8], [-4.15, 8.59, 27.94], [-8.26, 11.59, 7.32], [2.06, 4.3, 7.35], [-0.0, 2.81, 7.01], [-10.32, 8.76, 9.17], [-0.0, 1.41, 9.23], [-10.32, 5.84, 9.28], [-8.26, 11.67, 11.31], [2.06, 4.37, 11.32], [-0.0, 2.91, 11.27], [2.06, 2.92, 13.35], [0.0, 1.46, 13.35], [-10.32, 5.84, 13.35], [0.0, 0.0, 15.41], [2.06, 4.38, 15.41], [0.0, 2.92, 15.41], [2.06, 2.92, 17.48], [0.0, 1.46, 17.48], [-10.32, 5.84, 17.48], [0.0, 0.0, 19.54], [2.06, 4.38, 19.54], [-0.0, 2.92, 19.54], [2.06, 2.92, 21.61], [0.0, 1.46, 21.61], [-10.32, 5.84, 21.61], [-12.36, 5.85, 23.66], [2.08, 4.37, 23.65], [0.01, 2.94, 23.63], [2.06, 2.95, 25.68], [0.04, 1.49, 25.67], [-10.3, 5.8, 25.73], [-12.35, 5.88, 27.66], [2.11, 4.53, 27.83], [0.05, 2.93, 27.79], [-0.0, 5.75, 7.32], [-2.07, 4.3, 7.35], [-4.13, 2.81, 7.01], [-2.06, 2.92, 9.17], [-0.0, 7.25, 9.23], [2.06, 5.84, 9.28], [0.0, 5.83, 11.31], [-2.07, 4.37, 11.32], [-4.13, 2.91, 11.27], [-2.06, 2.92, 13.35], [0.0, 7.3, 13.35], [2.06, 5.84, 13.35], [0.0, 5.84, 15.41], [-2.06, 4.38, 15.41], [-4.13, 2.92, 15.41], [-2.06, 2.92, 17.48], [0.0, 7.3, 17.48], [2.06, 5.84, 17.48], [0.0, 5.84, 19.54], [-2.06, 4.38, 19.54], [-4.13, 2.92, 19.54], [-2.06, 2.92, 21.61], [0.0, 7.3, 21.61], [2.06, 5.84, 21.61], [0.0, 5.85, 23.64], [-2.07, 4.37, 23.64], [-4.14, 2.93, 23.65], [-2.04, 2.92, 25.68], [-0.0, 7.27, 25.64], [2.09, 5.86, 25.67], [-0.02, 5.75, 27.62], [-2.13, 4.42, 27.74], [-4.02, 2.71, 27.79], [-10.92, 6.58, 40.99], [-1.22, 1.57, 40.56], [1.55, 5.39, 39.0], [0.25, 0.43, 38.53], [-1.69, 1.39, 36.78], [1.1, 2.24, 36.37], [-0.16, 0.28, 34.61], [1.22, 6.96, 34.22], [0.73, 2.06, 32.39], [2.72, 5.76, 32.11], [0.78, 6.72, 30.19], [-0.5, 1.54, 30.09], [-4.73, 3.66, 40.99], [-7.42, 4.49, 40.56], [-4.65, 8.31, 39.0], [-5.95, 3.35, 38.53], [-7.89, 4.31, 36.78], [-5.09, 5.16, 36.37], [-6.36, 3.2, 34.61], [-4.94, 9.91, 34.2], [-5.46, 5.07, 32.45], [-3.35, 8.79, 32.06], [-5.33, 9.77, 30.26], [-6.64, 4.73, 29.99], [0.78, 3.66, 40.99], [-1.91, 4.49, 40.56], [-3.27, 2.47, 39.0], [-0.44, 3.35, 38.53], [-2.38, 4.31, 36.78], [0.41, 5.16, 36.37], [-0.85, 3.2, 34.61], [-3.56, 4.03, 34.2], [0.03, 4.96, 32.43], [-2.07, 2.86, 32.04], [-3.93, 4.03, 30.23], [-1.23, 4.63, 29.94], [-5.42, 6.58, 40.99], [-8.11, 7.41, 40.56], [-9.46, 5.39, 39.0], [-6.63, 6.27, 38.53], [-8.58, 7.23, 36.78], [-5.78, 8.08, 36.37], [-7.04, 6.12, 34.61], [-9.77, 6.96, 34.24], [-6.18, 7.97, 32.44], [-8.25, 5.86, 32.04], [-10.14, 6.67, 30.0], [-7.31, 7.6, 30.01], [0.09, 6.58, 40.99], [-2.6, 7.41, 40.56], [-3.96, 5.39, 39.0], [-1.13, 6.27, 38.53], [-3.07, 7.23, 36.78], [-4.4, 2.24, 36.37], [-1.54, 6.12, 34.61], [-4.25, 6.98, 34.21], [-0.69, 7.94, 32.3], [-2.65, 5.86, 32.04], [-4.59, 6.87, 30.37], [-1.95, 7.52, 29.6], [-6.11, 9.5, 40.99], [-8.79, 10.33, 40.56], [-10.15, 8.31, 39.0], [-7.32, 9.19, 38.53], [-9.26, 10.15, 36.78], [-10.6, 5.16, 36.37], [-7.73, 9.04, 34.61], [1.92, 4.01, 34.24], [-6.88, 10.92, 32.36], [-8.91, 8.72, 32.05], [1.53, 3.9, 30.13], [-8.12, 10.48, 29.99]], "relaxed_positions_A": [[-8.26, 5.75, 7.32], [-6.2, 10.14, 7.35], [-8.26, 8.65, 7.01], [-6.19, 8.76, 9.17], [-8.26, 7.25, 9.23], [-6.2, 5.84, 9.28], [-8.26, 5.83, 11.31], [-6.2, 10.21, 11.32], [-8.26, 8.75, 11.27], [-6.19, 8.76, 13.35], [-8.26, 7.3, 13.35], [-6.19, 5.84, 13.35], [-8.26, 5.84, 15.41], [-6.19, 10.22, 15.41], [-8.26, 8.76, 15.41], [-6.19, 8.76, 17.48], [-8.26, 7.3, 17.48], [-6.19, 5.84, 17.48], [-8.26, 5.84, 19.54], [-6.19, 10.22, 19.54], [-8.26, 8.76, 19.54], [-6.19, 8.76, 21.61], [-8.26, 7.3, 21.61], [-6.19, 5.84, 21.61], [-8.25, 5.84, 23.68], [-6.19, 10.22, 23.69], [-8.25, 8.76, 23.67], [-6.19, 8.76, 25.78], [-8.25, 7.3, 25.73], [-6.19, 5.83, 25.77], [-8.28, 5.73, 27.8], [-6.21, 10.29, 27.96], [-8.39, 8.73, 27.8], [-4.13, 5.75, 7.32], [-6.2, 4.3, 7.35], [-4.13, 8.65, 7.01], [-6.19, 2.92, 9.17], [-4.13, 7.25, 9.23], [-2.07, 5.84, 9.28], [-4.13, 5.83, 11.31], [-6.2, 4.37, 11.32], [-4.13, 8.75, 11.27], [-6.19, 2.92, 13.35], [-4.13, 7.3, 13.35], [-2.06, 5.84, 13.35], [-4.13, 5.84, 15.41], [-6.19, 4.38, 15.41], [-4.13, 8.76, 15.41], [-6.19, 2.92, 17.48], [-4.13, 7.3, 17.48], [-2.06, 5.84, 17.48], [-4.13, 5.84, 19.54], [-6.19, 4.38, 19.54], [-4.13, 8.76, 19.54], [-6.19, 2.92, 21.61], [-4.13, 7.3, 21.61], [-2.06, 5.84, 21.61], [-4.15, 5.85, 23.66], [-6.2, 4.4, 23.69], [-4.13, 8.76, 23.68], [-2.08, 8.75, 25.78], [-4.15, 7.32, 25.75], [-2.09, 5.86, 25.66], [-4.06, 5.7, 27.76], [-6.12, 4.3, 27.84], [-4.15, 8.61, 27.97], [-8.26, 11.59, 7.32], [2.06, 4.3, 7.35], [-0.0, 2.81, 7.01], [-10.32, 8.76, 9.17], [-0.0, 1.41, 9.23], [-10.32, 5.84, 9.28], [-8.26, 11.67, 11.31], [2.06, 4.37, 11.32], [-0.0, 2.91, 11.27], [2.06, 2.92, 13.35], [0.0, 1.46, 13.35], [-10.32, 5.84, 13.35], [0.0, 0.0, 15.41], [2.06, 4.38, 15.41], [0.0, 2.92, 15.41], [2.06, 2.92, 17.48], [0.0, 1.46, 17.48], [-10.32, 5.84, 17.48], [0.0, 0.0, 19.54], [2.06, 4.38, 19.54], [0.0, 2.92, 19.54], [2.06, 2.92, 21.61], [0.0, 1.46, 21.61], [-10.32, 5.84, 21.61], [-12.37, 5.85, 23.67], [2.08, 4.38, 23.67], [0.01, 2.94, 23.64], [2.06, 2.97, 25.71], [0.04, 1.49, 25.68], [-10.3, 5.84, 25.74], [-12.35, 5.87, 27.69], [2.1, 4.58, 27.89], [0.05, 2.93, 27.8], [-0.0, 5.75, 7.32], [-2.07, 4.3, 7.35], [-4.13, 2.81, 7.01], [-2.06, 2.92, 9.17], [-0.0, 7.25, 9.23], [2.06, 5.84, 9.28], [0.0, 5.83, 11.31], [-2.07, 4.37, 11.32], [-4.13, 2.91, 11.27], [-2.06, 2.92, 13.35], [0.0, 7.3, 13.35], [2.06, 5.84, 13.35], [0.0, 5.84, 15.41], [-2.06, 4.38, 15.41], [-4.13, 2.92, 15.41], [-2.06, 2.92, 17.48], [0.0, 7.3, 17.48], [2.06, 5.84, 17.48], [0.0, 5.84, 19.54], [-2.06, 4.38, 19.54], [-4.13, 2.92, 19.54], [-2.06, 2.92, 21.61], [0.0, 7.3, 21.61], [2.06, 5.84, 21.61], [0.0, 5.85, 23.65], [-2.07, 4.38, 23.65], [-4.15, 2.94, 23.66], [-2.06, 2.94, 25.69], [-0.01, 7.29, 25.67], [2.08, 5.88, 25.7], [-0.04, 5.77, 27.65], [-2.11, 4.42, 27.72], [-4.04, 2.76, 27.82], [-10.91, 6.56, 41.07], [-1.21, 1.55, 40.65], [1.56, 5.38, 39.08], [0.26, 0.41, 38.61], [-1.68, 1.37, 36.87], [1.12, 2.23, 36.45], [-0.15, 0.26, 34.69], [1.23, 6.93, 34.27], [0.73, 2.03, 32.48], [2.73, 5.74, 32.18], [0.78, 6.67, 30.26], [-0.53, 1.56, 30.13], [-4.71, 3.64, 41.07], [-7.4, 4.47, 40.65], [-4.63, 8.3, 39.08], [-5.93, 3.33, 38.61], [-7.87, 4.29, 36.87], [-5.08, 5.15, 36.45], [-6.34, 3.18, 34.69], [-4.93, 9.87, 34.27], [-5.46, 5.05, 32.52], [-3.38, 8.74, 32.11], [-5.38, 9.7, 30.32], [-6.7, 4.64, 30.05], [0.79, 3.64, 41.07], [-1.9, 4.47, 40.65], [-3.25, 2.46, 39.08], [-0.43, 3.33, 38.61], [-2.37, 4.29, 36.87], [0.43, 5.15, 36.45], [-0.83, 3.18, 34.69], [-3.56, 4.0, 34.25], [0.02, 4.93, 32.47], [-2.04, 2.85, 32.1], [-3.96, 4.0, 30.32], [-1.28, 4.66, 29.95], [-5.4, 6.56, 41.07], [-8.09, 7.39, 40.65], [-9.45, 5.38, 39.08], [-6.62, 6.25, 38.61], [-8.56, 7.21, 36.87], [-5.77, 8.07, 36.45], [-7.03, 6.1, 34.69], [-9.75, 6.93, 34.29], [-6.18, 7.92, 32.53], [-8.25, 5.83, 32.09], [-10.16, 6.59, 30.09], [-7.34, 7.57, 30.05], [0.1, 6.56, 41.07], [-2.59, 7.39, 40.65], [-3.94, 5.38, 39.08], [-1.11, 6.25, 38.61], [-3.06, 7.21, 36.87], [-4.39, 2.23, 36.45], [-1.52, 6.1, 34.69], [-4.24, 6.95, 34.29], [-0.67, 7.93, 32.38], [-2.66, 5.86, 32.12], [-4.64, 6.77, 30.37], [-1.94, 7.51, 29.76], [-6.09, 9.48, 41.07], [-8.78, 10.31, 40.65], [-10.14, 8.3, 39.08], [-7.31, 9.17, 38.61], [-9.25, 10.13, 36.87], [-10.58, 5.15, 36.45], [-7.72, 9.02, 34.69], [1.93, 4.0, 34.3], [-6.88, 10.86, 32.45], [-8.91, 8.73, 32.09], [1.5, 3.89, 30.17], [-8.18, 10.5, 30.06]], "largest_force_eV_per_A": 0.055}, "notes_on_the_results": {"warnings": ["The slab of TiCoSb carries a field, by which its levels are put 0.20 eV lower at the interface than in its middle. The values are less sure for that.", "Alone, the slab of TiCoSb has states deep in its gap, as a face that isn't fully reconstructed does. Its bare levels, the dipole and the work may therefore be far from a real surface's, and so may the line-up where the crystals hardly bond."]}, "run_times": ["structure search with the learned potential PET-MAD and D3 (204 atoms): 303 s on 16 vCPUs (AMD EPYC).", "r²SCAN+rVV10 potentials and edges of a bulk crystal in our DFT code (3 atoms): 10 s on 16 vCPUs (Intel Xeon).", "HSE06 band edges of a bulk crystal in our DFT code (3 atoms): 9 s on 16 vCPUs (AMD EPYC).", "r²SCAN+rVV10 relaxation of a slab in our DFT code, 3 runs (72 to 204 atoms): 157 to 1,004 s each on 16 vCPUs (Intel Xeon).", "r²SCAN+rVV10 single point of a slab in our DFT code, 2 runs (132 to 204 atoms): 172 to 643 s each on 60 vCPUs (AMD EPYC).", "r²SCAN+rVV10 single point of a slab in our DFT code (72 atoms): 299 s on 16 vCPUs (Intel Xeon)."]}